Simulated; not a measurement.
{"formula": "Cs4PbS3", "space_group": "P2_1", "property": "orbital make-up of the electronic states", "method": {"name": "r²SCAN+rVV10, with Löwdin's projections of the states", "program": "our DFT code", "known_error": "In our tests on 61 crystals, our DFT code and VASP agreed within 0.05 eV on a centre and 1 point on a share nine times in ten, but another choice of orbitals often changes a share by 10 to 60% of itself, and typically moves a centre by 0.1 eV, or by 0.3 for an early metal's d and 0.7 for a metal's p."}, "notes": ["Our DFT code projects the states on free atoms' orbitals, made orthogonal by Löwdin's method, and our own script averages over energy, so counts and shares are approximate.", "A shell's centre is the mean energy of the middle 80% of its filled states, over all its element's atoms, and its marks are the means around their 10% and 90% points. Its count includes its share of the bonds, so a formally empty shell has one too.", "Energies are from the valence-band top, and states are counted down to −17 eV. A shell may have gaps between its marks, so its centre is a mean and needn't be a level. Weight in a distant band can pull a mark far out, and the centre too.", "The shares of the highest filled and the lowest empty state are means over any states that are degenerate with them. Those within 0.3 eV can differ, since a flatter band nearby can outweigh that state.", "The empty d shell of Cs isn't projected on, so the other atoms' shares take in part of that weight.", "These states are calculated without spin–orbit coupling, which would split Cs 5p and Pb 6p.", "The remaining notes are on the crystal's structure and ground state.", "The gap in r²SCAN+rVV10 is typically 20 to 30% too narrow, by our tests."], "caution": "Some of these results are doubtful; see the notes after them.", "values": {"filled_shells": {"Cs 5p": {"electrons_per_atom": 5.9, "centre_eV": -8.48, "lower_mark_eV": -9.0, "upper_mark_eV": -8.0}, "Pb 6s": {"electrons_per_atom": 1.7, "centre_eV": -7.27, "lower_mark_eV": -11.6, "upper_mark_eV": -3.2}, "Pb 6p": {"electrons_per_atom": 2.1, "centre_eV": null, "lower_mark_eV": null, "upper_mark_eV": -0.6}, "S 3p": {"electrons_per_atom": 5.1, "centre_eV": -1.03, "lower_mark_eV": -2.7, "upper_mark_eV": -0.3}}, "shares_within_0.3_eV_of_the_valence_band_top_percent": {"S 3p": 74, "Pb 6p": 11, "Pb 6s": 7, "the rest": 8}, "shares_within_0.3_eV_of_the_conduction_band_bottom_percent": {"Pb 6p": 18, "S 3p": 17, "Pb 6s": 7, "the rest": 59}, "shares_of_the_highest_filled_state_percent": {"S 3p": 77, "Pb 6p": 10, "Pb 6s": 7, "the rest": 6}, "shares_of_the_lowest_empty_state_percent": {"S 3p": 15, "Pb 6p": 13, "Pb 6s": 9, "the rest": 62}}, "structure": {"cell": {"a": 12.998, "b": 7.959, "c": 13.55, "beta": 113.93}, "sites": [["Cs", "2a", -0.0001, 0, 0.3834], ["Cs", "2a", 0.0538, 0.2364, 0.8829], ["Cs", "2a", 0.1495, 0.4373, 0.39], ["Cs", "2a", 0.2239, 0.7996, 0.8501], ["Cs", "2a", 0.2253, 0.5419, 0.1278], ["Cs", "2a", 0.3381, 0.9214, 0.5838], ["Cs", "2a", 0.4723, 0.1219, 0.1189], ["Cs", "2a", 0.4929, 0.3832, 0.5948], ["Pb", "2a", 0.2174, 0.0578, 0.1883], ["Pb", "2a", 0.3175, 0.2734, 0.764], ["S", "2a", 0.0265, 0.2175, 0.1417], ["S", "2a", 0.1254, 0.1157, 0.6599], ["S", "2a", 0.2136, 0.8213, 0.32], ["S", "2a", 0.2783, 0.5587, 0.658], ["S", "2a", 0.3136, 0.4001, 0.94], ["S", "2a", 0.3736, 0.261, 0.3288]], "relaxed_in": "r²SCAN+rVV10", "starting_structure": "a guess, made by putting other elements into another crystal's structure, and relaxing or resizing it with learned potentials"}, "ground_state": {"method": "r²SCAN+rVV10", "program": "our DFT code", "energy_above_hull_meV_per_atom": 2, "magnetic_order": "none"}, "notes_on_the_results": {"notes": ["Part of Pb 6p lies far down, among the s bands, which pull its lower mark down to −10.8 eV, and can pull its centre too, which comes out at −2.83 eV, so neither is given as a value.", "The highest energy at which Cs 5p holds most of the states is −7.90 eV, and the next band begins 1.05 eV above that.", "The rest of the states lies in shells that aren't named, such as most elements' outer s, or in no orbital, as between the atoms. At the conduction-band bottom it is so large that the named shells are a poor description. Most metals' empty p shells aren't projected on, so their neighbours' counts and shares take in part of that weight."]}, "run_times": {"this_property": ["Our DFT code, r²SCAN+rVV10 single point with density of states (32 atoms, 36 k-points, 175-point k-mesh for the density of states): 4.7 min on 16 vCPUs (AMD EPYC)."]}}